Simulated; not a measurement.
{"series": "The cleavage of fcc Cu, with Si on Cu sites, 1 in 4 cells", "what_changes": "the plane", "about": "These values are gathered from the members' own records, and the series may have further members that aren't given here. A pair of members is compared in the methods that have both. The methods disagree on it if two put it in opposite orders, each by more than any stated margin, and it's otherwise too close to tell if one is within that margin. Signs are counted likewise. A percentage is null where the mean size is within the margin. Agreement between methods doesn't show that they're right.", "quantities": [{"quantity": "the change in the relaxed work of separation, in eV for each guest", "methods_and_checks": ["The work of separation is the energy to part the crystal at a cut, per unit area, and so is the sum of the two new faces' energies. The rigid one moves the two sides apart with no atom relaxed, and the traction is its slope with the opening. The relaxed work's change for each guest is the guest's energy on the new face less that in the crystal, which is the segregation energy in Rice and Wang's theory of embrittlement. A negative one weakens the crystal. The number of guests is fixed, as in a fast fracture, and every cell is neutral. r²SCAN relaxed a member in VASP 6.6.1 (a patched build), and any other functional is a single point on its structures, strained to its own lattice but for HSE06 and r²SCAN+rVV10. On the cases calculated so far, the main method missed its check against published measurements, most of them taken from abstracts or at second hand: against solutes' measured enthalpies of segregation to elements' surfaces, the sign was right in 63 of 69. The size was off by 85% (0.33 eV) at the median of 30, and typically 1.7 times the measured one, and the order was right in 87% of the pairs whose measurements differ by over 30%."], "members": [{"member": "(1 1 1)", "r2SCAN": -0.48, "PBEsol": -0.42, "RPBE": -0.31, "r2SCAN+rVV10": -0.49}, {"member": "(1 0 0)", "r2SCAN": -0.29, "PBEsol": -0.24, "RPBE": -0.16, "r2SCAN+rVV10": -0.33}], "agreement": {"margin": 0.03, "all methods": {"on_each_member's_sign": {"agree": 2, "disagree": 0}, "on_each_pair's_order": {"agree": 1, "disagree": 0}}, "PBEsol against r2SCAN": {"on_each_member's_sign": {"agree": 2, "disagree": 0}, "on_each_pair's_order": {"agree": 1, "disagree": 0}, "mean_difference": 0.055, "mean_absolute_difference_as_percent_of_the_mean_size": 14.3, "mean_absolute_difference_in_changes_between_members_as_percent_of_their_mean_size": 5.3}, "RPBE against r2SCAN": {"on_each_member's_sign": {"agree": 2, "disagree": 0}, "on_each_pair's_order": {"agree": 1, "disagree": 0}, "mean_difference": 0.15, "mean_absolute_difference_as_percent_of_the_mean_size": 39.0, "mean_absolute_difference_in_changes_between_members_as_percent_of_their_mean_size": 21.1}, "r2SCAN+rVV10 against r2SCAN": {"on_each_member's_sign": {"agree": 2, "disagree": 0}, "on_each_pair's_order": {"agree": 1, "disagree": 0}, "mean_difference": -0.025, "mean_absolute_difference_as_percent_of_the_mean_size": 6.5, "mean_absolute_difference_in_changes_between_members_as_percent_of_their_mean_size": 15.8}}}, {"quantity": "the change in the peak of the rigid traction, in per cent", "methods_and_checks": ["The work of separation is the energy to part the crystal at a cut, per unit area, and so is the sum of the two new faces' energies. The rigid one moves the two sides apart with no atom relaxed, and the traction is its slope with the opening. The relaxed work's change for each guest is the guest's energy on the new face less that in the crystal, which is the segregation energy in Rice and Wang's theory of embrittlement. A negative one weakens the crystal. The number of guests is fixed, as in a fast fracture, and every cell is neutral. r²SCAN relaxed a member in VASP 6.6.1 (a patched build), and any other functional is a single point on its structures, strained to its own lattice but for HSE06 and r²SCAN+rVV10. On the cases calculated so far, the main method missed its check against published measurements, most of them taken from abstracts or at second hand: against solutes' measured enthalpies of segregation to elements' surfaces, the sign was right in 63 of 69. The size was off by 85% (0.33 eV) at the median of 30, and typically 1.7 times the measured one, and the order was right in 87% of the pairs whose measurements differ by over 30%."], "members": [{"member": "(1 1 1)", "r2SCAN": -6.5, "PBEsol": -5.6, "RPBE": -3.9, "r2SCAN+rVV10": -6.5}, {"member": "(1 0 0)", "r2SCAN": -2.2, "PBEsol": -2.8, "RPBE": -0.9, "r2SCAN+rVV10": -2.7}], "agreement": {"margin": 1.0, "all methods": {"on_each_member's_sign": {"agree": 1, "disagree": 0, "too_close_to_tell": 1}, "on_each_pair's_order": {"agree": 1, "disagree": 0}}, "PBEsol against r2SCAN": {"on_each_member's_sign": {"agree": 2, "disagree": 0}, "on_each_pair's_order": {"agree": 1, "disagree": 0}, "mean_difference": 0.15, "mean_absolute_difference_as_percent_of_the_mean_size": 17.2, "mean_absolute_difference_in_changes_between_members_as_percent_of_their_mean_size": 34.9}, "RPBE against r2SCAN": {"on_each_member's_sign": {"agree": 1, "disagree": 0, "too_close_to_tell": 1}, "on_each_pair's_order": {"agree": 1, "disagree": 0}, "mean_difference": 1.95, "mean_absolute_difference_as_percent_of_the_mean_size": 44.8, "mean_absolute_difference_in_changes_between_members_as_percent_of_their_mean_size": 30.2}, "r2SCAN+rVV10 against r2SCAN": {"on_each_member's_sign": {"agree": 2, "disagree": 0}, "on_each_pair's_order": {"agree": 1, "disagree": 0}, "mean_difference": -0.25, "mean_absolute_difference_as_percent_of_the_mean_size": 5.7, "mean_absolute_difference_in_changes_between_members_as_percent_of_their_mean_size": 11.6}}}]}